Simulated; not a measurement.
{"formula": "TlGd2CuS4", "space_group": "Cmcm", "property": "effective masses", "method": {"name": "r²SCAN without spin–orbit coupling or phonons, as the bare bands' conductivity masses, averaged over each edge's carriers at 300 K", "program": "The DFT code and BoltzTraP2 26.3.1", "known_error": "We have no test on magnets, whose masses depend strongly on the functional."}, "notes": ["A carrier's mass is the harmonic mean over directions.", "The distance to the next band is the least at one k-point, among the states within 0.1 eV of the edge.", "The moments are held in their order, which a real crystal may have lost at 300 K. Another order, even of nearly the same energy, can halve or double a heavy mass.", "Coordinates of k are in the reciprocal axes of the conventional cell.", "The remaining notes are on the crystal's structure and ground state.", "r²SCAN can choose the wrong magnetic order, or give one to a crystal that really has none."], "caution": "The crystal's structure or ground state is in some doubt; see the notes after the results.", "structure": {"cell": {"a": 3.987, "b": 13.68, "c": 13.801}, "sites": [["Tl", "4c", 0, 0.1059, 0.25], ["Gd", "8f", 0, 0.3658, 0.0619], ["Cu", "4c", 0, 0.834, 0.25], ["S", "4a", 0, 0, 0], ["S", "4c", 0, 0.4266, 0.25], ["S", "8f", 0, 0.2619, 0.6114]], "relaxed_in": "r²SCAN", "starting_structure": "a guess, made by putting other elements into another crystal's structure, and relaxing or resizing it with learned potentials"}, "values": {"electron_mass_mₑ": 0.84, "electron_masses_by_direction_mₑ": {"along a": 0.38, "along b": 1.2, "along c": 8.4}, "electron_density_of_states_mass_mₑ": 1.3, "effective_density_of_conduction_states_at_300_K_per_cm3": 3.7e+19, "conduction_bottom_at": "zone-boundary point k = (0, 1, 0)", "distance_to_the_next_conduction_band_of_its_spin_eV": 0.0, "hole_mass_mₑ": 1.1, "hole_masses_by_direction_mₑ": {"along a": 0.71, "along b": 0.96, "along c": 2.9}, "hole_density_of_states_mass_mₑ": 1.2, "effective_density_of_valence_states_at_300_K_per_cm3": 3.3e+19, "valence_top_at": "Γ", "distance_to_the_next_valence_band_of_its_spin_eV": 0.0}, "ground_state": {"method": "r²SCAN", "program": "dft", "energy_above_hull_meV_per_atom": 0, "magnetic_order": "antiferromagnetic"}, "notes_on_the_results": {"notes": ["The remaining notes are on the crystal's structure and ground state.", "Without spin–orbit coupling, a narrow gap in r²SCAN of a compound of Sb, Te, Hg or Tl can be too wide as well as too narrow."]}, "run_times": {"this_property": ["r²SCAN single point with band energies, 6 runs (16 atoms, 96 k-points, spin-polarised): from 42 s (bands at 26 k-points) to 5.2 min (bands at 320 k-points) on 16 vCPUs (Intel Xeon), summing to 16 min.", "BoltzTraP2, band interpolation and Boltzmann transport (16 atoms, 14 bands, 392 irreducible k-points): 38 s on 4 vCPUs (Intel Xeon).", "Together these used 4.2 vCPU-hours."]}}